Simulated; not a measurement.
{"formula": "Sc2Ru3Sn", "space_group": "P-3m1", "property": "orbital make-up of the electronic states", "method": {"name": "r²SCAN, with Löwdin's projections of the states", "program": "our DFT code", "known_error": "In our tests on 61 crystals, our DFT code and VASP agreed within 0.05 eV on a centre and 1 point on a share nine times in ten, but another choice of orbitals often changes a share by 10 to 60% of itself, and typically moves a centre by 0.1 eV, or by 0.3 for an early metal's d and 0.7 for a metal's p."}, "notes": ["Our DFT code projects the states on free atoms' orbitals, made orthogonal by Löwdin's method, and our own script averages over energy, so counts and shares are approximate.", "A shell's centre is the mean energy of the middle 80% of its filled states, over all its element's atoms, and its marks are the means around their 10% and 90% points. Its count includes its share of the bonds, so a formally empty shell has one too.", "Energies are from the Fermi level, and states are counted down to −12 eV, or −17 for Sc 3d, Sn 5s and Sn 5p. A shell may have gaps between its marks, so its centre is a mean and needn't be a level. Weight in a distant band can pull a mark far out, and the centre too.", "Densities of states are of both spins, and are converged to about 5%, except beside narrow peaks and in dips. Those at the Fermi level are averaged over about 0.1 eV, so beside a steep edge they take in its tail.", "The rest of the states lies in shells that aren't named, such as most elements' outer s, or in no orbital, as between the atoms. Most metals' empty p shells aren't projected on, so their neighbours' counts and shares take in part of that weight.", "The d shell of Sc is wide enough to take in part of the neighbours' states, so its weight in the filled states and at the Fermi level can be too high.", "These states are calculated without spin–orbit coupling, which would split Sn 5p."], "values": {"filled_shells": {"Sc 3d": {"electrons_per_atom": 1.8, "centre_eV": -1.92, "lower_mark_eV": -3.9, "upper_mark_eV": -0.5}, "Ru 4d": {"electrons_per_atom": 7.6, "centre_eV": -1.72, "lower_mark_eV": -3.4, "upper_mark_eV": -0.5}, "Sn 5s": {"electrons_per_atom": 1.2, "centre_eV": -8.3, "lower_mark_eV": -8.9, "upper_mark_eV": -4.9}, "Sn 5p": {"electrons_per_atom": 2.7, "centre_eV": -3.52, "lower_mark_eV": -4.8, "upper_mark_eV": -1.0}}, "states_at_the_fermi_level_per_eV_per_atom": 0.67, "mean_states_per_eV_per_atom_in_ranges_from_the_fermi_level": {"−1.5 to 0 eV": 1.47, "−0.3 to 0 eV": 0.89, "0 to 0.3 eV": 0.51, "0 to 1.5 eV": 0.24}, "shares_at_the_fermi_level_percent": {"Ru 4d": 63, "Sc 3d": 13, "Sn 5p": 9, "Sn 5s": 1, "the rest": 13}, "states_at_the_fermi_level_per_eV_per_atom_of_its_element": {"Sc 3d": 0.27, "Ru 4d": 0.84, "Sn 5s": 0.044, "Sn 5p": 0.36}}, "structure": {"cell": {"a": 4.55, "c": 5.432}, "sites": [["Sc", "2d", "1/3", "2/3", 0.1696], ["Ru", "1a", 0, 0, 0], ["Ru", "2d", "1/3", "2/3", 0.6676], ["Sn", "1b", 0, 0, 0.5]], "relaxed_in": "r²SCAN", "starting_structure": "a guess, made by putting other elements into another crystal's structure, and relaxing or resizing it with learned potentials"}, "ground_state": {"method": "r²SCAN", "program": "our DFT code", "energy_above_hull_meV_per_atom": 0, "magnetic_order": "none"}, "notes_on_the_results": {"notes": ["Within 1.5 eV of the Fermi level the density of states, per eV and atom and averaged over about 0.1 eV, is highest (1.88) at −0.80 eV. It stays above half of that from −2.23 to −0.18 eV, which reaches beyond those 1.5 eV. Within 1.5 eV of the Fermi level it is lowest (0.004) at +1.15 eV."]}, "run_times": {"this_property": ["Our DFT code, r²SCAN single point with density of states (6 atoms, 567 k-points, 3,468-point k-mesh for the density of states): 12 s on 16 vCPUs (AMD EPYC)."]}}